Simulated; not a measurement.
{"formula": "GaTaO4", "space_group": "Pbcn", "property": "elastic stiffness", "method": {"name": "r²SCAN, from the stresses under strains of about 1% with the atoms relaxed, at 0 K", "program": "dft", "known_error": "In our tests of r²SCAN on semiconductors and insulators without moments, the bulk modulus was typically 6% from the measured one (167 crystals), and the shear modulus 4%, mostly too high (57)."}, "notes": ["The constants are the independent ones, in Voigt's notation, with x along a and y in the plane of a and b.", "The first three moduli are a polycrystal's, as Hill's means of Reuss's and Voigt's bounds, and they give the sound speeds and the Debye temperature. The hydrostatic bulk modulus is a single crystal's, in the limit of zero pressure. The minimum conductivity is Cahill's estimate of what vibrations alone would carry in the same solid fully disordered, at high temperature, and isn't the crystal's.", "An elastically stable crystal can still have unstable vibrations.", "The values leave out spin–orbit coupling.", "The remaining notes are on the crystal's structure and ground state.", "In a wide-gap oxide of Ti, V, Nb, Ta, Mo or W, the gap in r²SCAN is typically 0 to 15% below the measured edge of absorption, by our tests."], "caution": "The crystal's structure or ground state is in some doubt; see the notes after the results.", "structure": {"cell": {"a": 4.504, "b": 11.585, "c": 4.851}, "sites": [["Ga", "4c", 0, 0.0667, 0.25], ["Ta", "4c", 0, 0.3297, 0.25], ["O", "8d", 0.2298, 0.191, 0.0752], ["O", "8d", 0.2411, 0.0599, 0.5819]], "relaxed_in": "r²SCAN", "starting_structure": "a guess, made by putting other elements into another crystal's structure, and relaxing or resizing it with learned potentials"}, "values": {"bulk_modulus_GPa": 252, "shear_modulus_GPa": 125, "young_modulus_GPa": 321, "poisson_ratio": 0.29, "elastically_stable": true, "elastic_constants_GPa": {"C11": 370, "C12": 181, "C13": 192, "C22": 402, "C23": 178, "C33": 392, "C44": 120, "C55": 199, "C66": 120}, "density_g_per_cm3": 8.26, "hydrostatic_bulk_modulus_GPa": 252, "bulk_modulus_bounds_GPa": [252, 252], "shear_modulus_bounds_GPa": [121, 129], "universal_anisotropy_index": 0.33, "bulk_over_shear_modulus": 2.02, "young_moduli_along_x_y_z_GPa": [249, 290, 270], "linear_compressibilities_along_x_y_z_per_TPa": [1.41, 1.29, 1.28], "longitudinal_sound_speed_km_per_s": 7.12, "transverse_sound_speed_km_per_s": 3.89, "mean_sound_speed_km_per_s": 4.33, "debye_temperature_K": 588, "minimum_lattice_thermal_conductivity_W_per_m_K": 1.7}, "ground_state": {"method": "r²SCAN", "program": "dft", "energy_above_hull_meV_per_atom": 18, "magnetic_order": "none"}, "notes_on_the_results": {"notes": ["The remaining notes are on the crystal's structure and ground state.", "The crystal lies 18 meV per atom above another structure of this formula, one built by analogy with a form of InTaO₄, in space group P2/c."]}, "run_times": {"this_property": ["r²SCAN relaxation in a fixed cell for the elastic constants, 7 runs (24 atoms, 80 k-points): from 7 s (1 step) to 21 s (6 steps) on 16 vCPUs (AMD EPYC), summing to 1.9 min."]}}